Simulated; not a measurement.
{"series": "added HCl (9 for each (1×1) cell), on bare (111) faces of the class: oxide", "what_changes": "the material, and with it the slab's cell and thickness", "about": "These values are gathered from the members' own records, and the series may have further members that aren't given here. A pair of members is compared in the methods that have both. The methods disagree on it if two put it in opposite orders, each by more than any stated margin, and it's otherwise too close to tell if one is within that margin. Signs are counted likewise. A percentage is null where the mean size is within the margin. Agreement between methods doesn't show that they're right.", "quantities": [{"quantity": "the mean energy of HCl(g) → HCl(surface, split or whole), in eV", "methods_and_checks": ["r²SCAN+rVV10, on the lowest structures that a search on learned potentials and DFT's relaxations found. A mean or a change counts from the starting surface. RPBE, rev-vdW-DF2 and HSE06 are single points on the r²SCAN+rVV10 structures and lattice, and of those only rev-vdW-DF2 has dispersion. The cell keeps the untreated lattice, so a modified layer can be strained. Energies have no zero-point, thermal or spin–orbit terms, and none is a barrier. These values haven't been checked against measurements."], "members": [{"member": "bare bixbyite In₂O₃(111), at 5.1 per nm²", "note": "Back bonds broken in the cell: 5. Added atoms that lie beneath a neighbour, other than H on N, O or a halogen: 0. Still whole: 0 of the 9 HCl. New bonds among the surface's own atoms: 3 In–O.", "r²SCAN+rVV10": -1.85, "RPBE": -0.96, "rev-vdW-DF2": -1.55, "HSE06": -1.5}, {"member": "bare bixbyite Y₂O₃(111), at 4.6 per nm²", "note": "Back bonds broken in the cell: 4. Added atoms that lie beneath a neighbour, other than H on N, O or a halogen: 0. Still whole: 0 of the 9 HCl. New bonds among the surface's own atoms: 7 Y–O.", "r²SCAN+rVV10": -2.65, "RPBE": -1.76, "rev-vdW-DF2": -2.35, "HSE06": -2.32}], "agreement": {"margin": 0.03, "all methods": {"on_each_member's_sign": {"agree": 2, "disagree": 0}, "on_each_pair's_order": {"agree": 1, "disagree": 0}}, "RPBE against r²SCAN+rVV10": {"on_each_member's_sign": {"agree": 2, "disagree": 0}, "on_each_pair's_order": {"agree": 1, "disagree": 0}, "mean_difference": 0.89, "mean_absolute_difference_as_percent_of_the_mean_size": 39.6, "mean_absolute_difference_in_changes_between_members_as_percent_of_their_mean_size": 0.0}, "rev-vdW-DF2 against r²SCAN+rVV10": {"on_each_member's_sign": {"agree": 2, "disagree": 0}, "on_each_pair's_order": {"agree": 1, "disagree": 0}, "mean_difference": 0.3, "mean_absolute_difference_as_percent_of_the_mean_size": 13.3, "mean_absolute_difference_in_changes_between_members_as_percent_of_their_mean_size": 0.0}, "HSE06 against r²SCAN+rVV10": {"on_each_member's_sign": {"agree": 2, "disagree": 0}, "on_each_pair's_order": {"agree": 1, "disagree": 0}, "mean_difference": 0.34, "mean_absolute_difference_as_percent_of_the_mean_size": 15.1, "mean_absolute_difference_in_changes_between_members_as_percent_of_their_mean_size": 2.5}}}, {"quantity": "the rise of the vacuum level over the slab's inside, in eV", "methods_and_checks": ["r²SCAN+rVV10, on the lowest structures that a search on learned potentials and DFT's relaxations found. A mean or a change counts from the starting surface. RPBE, rev-vdW-DF2 and HSE06 are single points on the r²SCAN+rVV10 structures and lattice, and of those only rev-vdW-DF2 has dispersion. The cell keeps the untreated lattice, so a modified layer can be strained. Energies have no zero-point, thermal or spin–orbit terms, and none is a barrier. These values haven't been checked against measurements. A rebuilt layer's shift of levels depends on the structure that its search ended in, which all the methods share. In 76 such layers a second search moved it by a mean 22% (0.24 eV) in r²SCAN+rVV10, and by up to 2 eV, with a change of sign. It moved 78 plain overlayers' shifts by a mean 4%, and seven of those by 0.05 to 0.5 eV."], "members": [{"member": "bare bixbyite In₂O₃(111), at 5.1 per nm²", "r²SCAN+rVV10": 0.55, "RPBE": 0.61, "rev-vdW-DF2": 0.47, "HSE06": 0.63}, {"member": "bare bixbyite Y₂O₃(111), at 4.6 per nm²", "r²SCAN+rVV10": 0.77, "RPBE": 0.83, "rev-vdW-DF2": 0.69, "HSE06": 0.79}], "agreement": {"margin": 0.03, "all methods": {"on_each_member's_sign": {"agree": 2, "disagree": 0}, "on_each_pair's_order": {"agree": 1, "disagree": 0}}, "RPBE against r²SCAN+rVV10": {"on_each_member's_sign": {"agree": 2, "disagree": 0}, "on_each_pair's_order": {"agree": 1, "disagree": 0}, "mean_difference": 0.06, "mean_absolute_difference_as_percent_of_the_mean_size": 9.1, "mean_absolute_difference_in_changes_between_members_as_percent_of_their_mean_size": 0.0}, "rev-vdW-DF2 against r²SCAN+rVV10": {"on_each_member's_sign": {"agree": 2, "disagree": 0}, "on_each_pair's_order": {"agree": 1, "disagree": 0}, "mean_difference": -0.08, "mean_absolute_difference_as_percent_of_the_mean_size": 12.1, "mean_absolute_difference_in_changes_between_members_as_percent_of_their_mean_size": 0.0}, "HSE06 against r²SCAN+rVV10": {"on_each_member's_sign": {"agree": 2, "disagree": 0}, "on_each_pair's_order": {"agree": 1, "disagree": 0}, "mean_difference": 0.05, "mean_absolute_difference_as_percent_of_the_mean_size": 7.6, "mean_absolute_difference_in_changes_between_members_as_percent_of_their_mean_size": 27.3}}}]}